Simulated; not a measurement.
{"series": "Al2Y (C15) with any excess held in solution", "what_changes": "the composition", "about": "These values are gathered from the members' own records, and the series may have further members that aren't given here. A pair of members is compared in the methods that have both. The methods disagree on it if two put it in opposite orders, each by more than any stated margin, and it's otherwise too close to tell if one is within that margin. Signs are counted likewise. A percentage is null where the mean size is within the margin. Agreement between methods doesn't show that they're right.", "quantities": [{"quantity": "the activation energy for carrying Al through the bulk, in the direction where it's least, in eV", "methods_and_checks": ["Plane-wave DFT, on the structures of each member's meta-GGA, which began from a learned potential's search. PBEsol and RPBE are single points. An activation energy is the slope of the net transport's Arrhenius plot at 300 °C, with dilute defects in equilibrium, and includes their formation. In a compound a tracer's can be lower. This method missed its lab check. The main method differed from the measured values of 12 energies of vacancies' formation and migration by 12% on average; 5 elements' activation energies of self-diffusion by 3% on average; 5 elements' diffusion coefficients at high temperatures by a factor of 6.9 on average (all too low); 7 tracers' activation energies in compounds by 27% on average (5 too high); and 4 tracers' diffusion coefficients in compounds by a factor of 110 on average (all too low). Those are in Al, Co, Cu, Mo, MoSi2, Ni2Si, Ni3Al, NiAl, TiAl and W, and we found no firm value for Ru, Rh or Ir. Only the compounds' tracers were outside our limits. Compounds were taken as exactly stoichiometric, though a slight excess of one element can move their energies by more than these misses."], "members": [{"member": "0.2 at.% more Y", "r²SCAN": 1.98, "PBEsol": 1.9, "RPBE": 1.74}, {"member": "stoichiometric", "r²SCAN": 2.68, "PBEsol": 2.47, "RPBE": 2.32}, {"member": "0.2 at.% more Al", "r²SCAN": 2.13, "PBEsol": 2.85, "RPBE": 2.27}], "agreement": {"margin": 0.05, "all methods": {"on_each_member's_sign": {"agree": 3, "disagree": 0}, "on_each_pair's_order": {"agree": 2, "disagree": 1}}, "PBEsol against r²SCAN": {"on_each_member's_sign": {"agree": 3, "disagree": 0}, "on_each_pair's_order": {"agree": 2, "disagree": 1}, "mean_difference": 0.143, "mean_absolute_difference_as_percent_of_the_mean_size": 14.9, "mean_absolute_difference_in_changes_between_members_as_percent_of_their_mean_size": 132.9}, "RPBE against r²SCAN": {"on_each_member's_sign": {"agree": 3, "disagree": 0}, "on_each_pair's_order": {"agree": 2, "disagree": 0, "too_close_to_tell": 1}, "mean_difference": -0.153, "mean_absolute_difference_as_percent_of_the_mean_size": 10.9, "mean_absolute_difference_in_changes_between_members_as_percent_of_their_mean_size": 71.4}}}, {"quantity": "the activation energy for carrying Y through the bulk, in the direction where it's least, in eV", "methods_and_checks": ["Plane-wave DFT, on the structures of each member's meta-GGA, which began from a learned potential's search. PBEsol and RPBE are single points. An activation energy is the slope of the net transport's Arrhenius plot at 300 °C, with dilute defects in equilibrium, and includes their formation. In a compound a tracer's can be lower. This method missed its lab check. The main method differed from the measured values of 12 energies of vacancies' formation and migration by 12% on average; 5 elements' activation energies of self-diffusion by 3% on average; 5 elements' diffusion coefficients at high temperatures by a factor of 6.9 on average (all too low); 7 tracers' activation energies in compounds by 27% on average (5 too high); and 4 tracers' diffusion coefficients in compounds by a factor of 110 on average (all too low). Those are in Al, Co, Cu, Mo, MoSi2, Ni2Si, Ni3Al, NiAl, TiAl and W, and we found no firm value for Ru, Rh or Ir. Only the compounds' tracers were outside our limits. Compounds were taken as exactly stoichiometric, though a slight excess of one element can move their energies by more than these misses."], "members": [{"member": "0.2 at.% more Y", "r²SCAN": 2.04, "PBEsol": 1.95, "RPBE": 1.78}, {"member": "stoichiometric", "r²SCAN": 2.34, "PBEsol": 2.57, "RPBE": 2.17}, {"member": "0.2 at.% more Al", "r²SCAN": 1.15, "PBEsol": 1.44, "RPBE": 1.1}], "agreement": {"margin": 0.05, "all methods": {"on_each_member's_sign": {"agree": 3, "disagree": 0}, "on_each_pair's_order": {"agree": 3, "disagree": 0}}, "PBEsol against r²SCAN": {"on_each_member's_sign": {"agree": 3, "disagree": 0}, "on_each_pair's_order": {"agree": 3, "disagree": 0}, "mean_difference": 0.143, "mean_absolute_difference_as_percent_of_the_mean_size": 11.0, "mean_absolute_difference_in_changes_between_members_as_percent_of_their_mean_size": 31.9}, "RPBE against r²SCAN": {"on_each_member's_sign": {"agree": 3, "disagree": 0}, "on_each_pair's_order": {"agree": 3, "disagree": 0}, "mean_difference": -0.16, "mean_absolute_difference_as_percent_of_the_mean_size": 8.7, "mean_absolute_difference_in_changes_between_members_as_percent_of_their_mean_size": 17.6}}}, {"quantity": "the activation energy for carrying whole formula units through the bulk, in the direction where it's least, in eV", "methods_and_checks": ["Plane-wave DFT, on the structures of each member's meta-GGA, which began from a learned potential's search. PBEsol and RPBE are single points. An activation energy is the slope of the net transport's Arrhenius plot at 300 °C, with dilute defects in equilibrium, and includes their formation. In a compound a tracer's can be lower. This method missed its lab check. The main method differed from the measured values of 12 energies of vacancies' formation and migration by 12% on average; 5 elements' activation energies of self-diffusion by 3% on average; 5 elements' diffusion coefficients at high temperatures by a factor of 6.9 on average (all too low); 7 tracers' activation energies in compounds by 27% on average (5 too high); and 4 tracers' diffusion coefficients in compounds by a factor of 110 on average (all too low). Those are in Al, Co, Cu, Mo, MoSi2, Ni2Si, Ni3Al, NiAl, TiAl and W, and we found no firm value for Ru, Rh or Ir. Only the compounds' tracers were outside our limits. Compounds were taken as exactly stoichiometric, though a slight excess of one element can move their energies by more than these misses."], "members": [{"member": "0.2 at.% more Y", "r²SCAN": 2.04, "PBEsol": 1.95, "RPBE": 1.78}, {"member": "stoichiometric", "r²SCAN": 2.67, "PBEsol": 2.57, "RPBE": 2.26}, {"member": "0.2 at.% more Al", "r²SCAN": 2.13, "PBEsol": 2.85, "RPBE": 2.27}], "agreement": {"margin": 0.05, "all methods": {"on_each_member's_sign": {"agree": 3, "disagree": 0}, "on_each_pair's_order": {"agree": 2, "disagree": 1}}, "PBEsol against r²SCAN": {"on_each_member's_sign": {"agree": 3, "disagree": 0}, "on_each_pair's_order": {"agree": 2, "disagree": 1}, "mean_difference": 0.177, "mean_absolute_difference_as_percent_of_the_mean_size": 13.3, "mean_absolute_difference_in_changes_between_members_as_percent_of_their_mean_size": 130.2}, "RPBE against r²SCAN": {"on_each_member's_sign": {"agree": 3, "disagree": 0}, "on_each_pair's_order": {"agree": 2, "disagree": 0, "too_close_to_tell": 1}, "mean_difference": -0.177, "mean_absolute_difference_as_percent_of_the_mean_size": 11.8, "mean_absolute_difference_in_changes_between_members_as_percent_of_their_mean_size": 87.3}}}]}